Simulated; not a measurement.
{"formula": "Mg2Ir3PtSn4", "space_group": "P-4m2", "property": "orbital make-up of the electronic states", "method": {"name": "r²SCAN, with Löwdin's projections of the states", "program": "our DFT code", "known_error": "In our tests on 61 crystals, our DFT code and VASP agreed within 0.05 eV on a centre and 1 point on a share nine times in ten, but another choice of orbitals often changes a share by 10 to 60% of itself, and typically moves a centre by 0.1 eV, or by 0.3 for an early metal's d and 0.7 for a metal's p."}, "notes": ["Our DFT code projects the states on free atoms' orbitals, made orthogonal by Löwdin's method, and our own script averages over energy, so counts and shares are approximate.", "A shell's centre is the mean energy of the middle 80% of its filled states, over all its element's atoms, and its marks are the means around their 10% and 90% points. Its count includes its share of the bonds, so a formally empty shell has one too.", "Energies are from the Fermi level, and states are counted down to −12 eV, or −17 for Sn 5s and Sn 5p. A shell may have gaps between its marks, so its centre is a mean and needn't be a level. Weight in a distant band can pull a mark far out, and the centre too.", "Densities of states are of both spins, and are converged to about 5%, except beside narrow peaks and in dips. Those at the Fermi level are averaged over about 0.1 eV, so beside a steep edge they take in its tail.", "The rest of the states lies in shells that aren't named, such as most elements' outer s, or in no orbital, as between the atoms. Most metals' empty p shells aren't projected on, so their neighbours' counts and shares take in part of that weight.", "These states are calculated without spin–orbit coupling, which would split Ir 5d, Pt 5d and Sn 5p."], "values": {"filled_shells": {"Pt 5d": {"electrons_per_atom": 9.1, "centre_eV": -3.73, "lower_mark_eV": -5.5, "upper_mark_eV": -1.9}, "Ir 5d": {"electrons_per_atom": 8.3, "centre_eV": -2.85, "lower_mark_eV": -4.9, "upper_mark_eV": -1.3}, "Sn 5s": {"electrons_per_atom": 1.4, "centre_eV": -8.41, "lower_mark_eV": -10.9, "upper_mark_eV": -3.3}, "Sn 5p": {"electrons_per_atom": 2.8, "centre_eV": -4.17, "lower_mark_eV": -7.6, "upper_mark_eV": -1.1}}, "states_at_the_fermi_level_per_eV_per_atom": 0.41, "mean_states_per_eV_per_atom_in_ranges_from_the_fermi_level": {"−1.5 to 0 eV": 0.38, "−0.3 to 0 eV": 0.36, "0 to 0.3 eV": 0.4, "0 to 1.5 eV": 0.42}, "shares_at_the_fermi_level_percent": {"Ir 5d": 39, "Sn 5p": 37, "Sn 5s": 5, "Pt 5d": 5, "the rest": 15}, "states_at_the_fermi_level_per_eV_per_atom_of_its_element": {"Pt 5d": 0.2, "Ir 5d": 0.54, "Sn 5s": 0.054, "Sn 5p": 0.38}}, "structure": {"cell": {"a": 4.163, "c": 11.781}, "sites": [["Mg", "2g", 0, 0.5, 0.275], ["Pt", "1a", 0, 0, 0], ["Ir", "1b", 0.5, 0.5, 0], ["Ir", "2g", 0, 0.5, 0.6426], ["Sn", "1c", 0.5, 0.5, 0.5], ["Sn", "1d", 0, 0, 0.5], ["Sn", "2g", 0, 0.5, 0.8623]], "relaxed_in": "r²SCAN", "starting_structure": "a guess, made by putting other elements into a known structure and scaling its cell"}, "ground_state": {"method": "r²SCAN", "program": "our DFT code", "energy_above_hull_meV_per_atom": 258, "magnetic_order": "none"}, "notes_on_the_results": {"notes": ["Within 1.5 eV of the Fermi level the density of states, per eV and atom and averaged over about 0.1 eV, is highest (0.72) at the lower end of that range. Within 1.5 eV of the Fermi level it is lowest (0.23) at −0.45 eV."]}, "run_times": {"this_property": ["Our DFT code, r²SCAN single point with density of states (10 atoms, 243 k-points, 1,536-point k-mesh for the density of states): 33 s on 16 vCPUs (AMD EPYC)."]}}